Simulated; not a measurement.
{"formula": "KPuGeSe4", "space_group": "P2_1", "property": "Bader charges", "method": {"name": "r²SCAN+rVV10, with Bader's analysis of the density", "program": "our DFT code", "known_error": "In our tests on over 100 crystals, our DFT code's and VASP's mean charges of an element differed by 0.01 e in the median, and by about 0.3 e at most, in perchlorates, where our DFT code's match a calculation with all the electrons."}, "notes": ["A Bader charge is not an oxidation state: in a salt it's usually smaller, and in an alloy it also counts how the atoms share the space.", "Our own script averages the atoms' charges, and gives any maximum of the density on a bond between two like atoms of a non-metal or metalloid to those atoms.", "The values leave out spin–orbit coupling.", "The remaining notes are on the crystal's structure and ground state.", "A partly filled 5f shell has several states in r²SCAN, and a calculation can end in one that is up to 0.1 eV per atom above the lowest, with another gap and another ranking of the magnetic orders.", "r²SCAN puts the filled 5f levels of plutonium too high and the empty ones too low, so the real gap may be much wider than r²SCAN's.", "With spin–orbit coupling a gap in r²SCAN+rVV10 is usually too narrow, so it needn't be nearer the real one than the gap without.", "r²SCAN+rVV10 can choose the wrong magnetic order, or give one to a crystal that really has none."], "caution": "The crystal's structure or ground state is in some doubt; see the notes after the results.", "structure": {"cell": {"a": 6.814, "b": 7.015, "c": 8.83, "beta": 107.87}, "sites": [["K", "2a", 0.2517, 0, 0.4395], ["Pu", "2a", 0.2641, 0.0114, 0.9415], ["Ge", "2a", 0.2828, 0.472, 0.1808], ["Se", "2a", 0.0698, 0.4107, 0.9198], ["Se", "2a", 0.0849, 0.4686, 0.3539], ["Se", "2a", 0.4662, 0.7295, 0.7698], ["Se", "2a", 0.4875, 0.7481, 0.2135]], "relaxed_in": "r²SCAN+rVV10", "starting_structure": "a guess, made by putting other elements into another crystal's structure, and relaxing or resizing it with learned potentials"}, "values": {"mean_charges_e": {"K": 0.84, "Pu": 1.76, "Ge": 1.0, "Se": -0.9}, "mean_basin_volumes_Å3": {"K": 22.1, "Pu": 21.7, "Ge": 14.6, "Se": 35.6}}, "ground_state": {"method": "r²SCAN+rVV10", "program": "our DFT code", "energy_above_hull_meV_per_atom": 0, "magnetic_order": "ferromagnetic", "kind_of_order_is_decided_in_this_method": false}, "notes_on_the_results": {"notes": ["The remaining notes are on the crystal's structure and ground state.", "The ground state's moments on plutonium are the spins alone, without the orbital moments that spin–orbit coupling brings. The real moments on plutonium, and their order, may be quite different, or they may vanish.", "The magnetic order is undecided, since the lowest states are too close to rank with confidence."]}, "run_times": {"this_property": ["Our DFT code, r²SCAN+rVV10 single point with Bader charges (14 atoms, 120 k-points, spin-polarised): 6.9 min on 16 vCPUs (Intel Xeon)."]}}